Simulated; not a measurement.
{"reaction": "Ti(CH3)CpCl2 + Al(CH3)3 → Ti(CH3)2CpCl + Al(CH3)2Cl", "what": "Exchange of ligands in the gas: Cl on Ti changes places with CH3 on the Al of Al(CH3)3.", "abbreviations": {"Cp": "cyclopentadienyl, C5H5"}, "about": "One reaction of two uncharged molecules in the gas. The first is a precursor for atomic layer or chemical vapour deposition, a fragment of one or the product of its earlier exchanges, and the other a co-reactant, etchant, by-product or radical that it may meet. Such reactions run where doses overlap, and are only analogues of those on a surface. The reaction was listed by rule, so the same pair may react faster in another way, and its molecules may never have been made. Each is taken as a monomer, though some, such as BH3 and many of Al's, dimerise. Formulas show which atoms are joined, and no multiple bonds.", "method": {"program": "PySCF 2.15.1, in Gaussian basis sets with density fitting. Elements beyond Kr have scalar-relativistic core potentials, and lighter ones no relativity.", "search": "The learned potential OrbMol-v2 searched each molecule's shapes, conformers and spins. It sought the path from random guesses with the bonds half made, and by drawing the free molecules together, and followed each saddle down on both sides. Isomers of one complex are taken to interconvert freely.", "structures": "The lowest few forms of each molecule and the lowest path's saddles were relaxed in ωB97X-D3(BJ), in def2-TZVP with def2-SVP on C and H. So were that path's intermediates, and the reactants' complex and the deepest one where the potential binds them by over 34 kJ/mol, in one whole spin. That functional also gave the harmonic vibrations (by finite differences), the dipoles, the Mayer bond orders and the Hirshfeld charges, whose free atoms are spherical, spin-restricted Hartree–Fock ones.", "energies": "Single points on those structures in def2-TZVPD, with no counterpoise correction. ωB97M-V is the main method, and each molecule has the spin that is lowest in it. Open shells are unrestricted, and so is a singlet saddle, pair's complex or molecule with a partly filled d shell, where ωB97X-D3(BJ) finds that lower. Those states were tested for stability only in that functional, from which the others start. The d⁰ molecules of Cr, Ru and Os were tested too, unless a doubt says otherwise, but are taken as open shells only where all four functionals prefer that by 8 kJ/mol or more, since exact exchange favours it. Other singlet molecules are restricted and untested. r²SCAN has no exact exchange, and usually puts barriers too low. Spin–orbit coupling is left out, but for the levels of free O, OH and halogen atoms, which are from separate first-order PBE0 runs in our DFT code.", "CCSD(T)": "On restricted Hartree–Fock orbitals with a frozen core, in def2-TZVPP, plus MP2's change on going to def2-QZVPP. It isn't extrapolated to a complete basis. Transition metals' outer s and p shells, and the d shells of Ga to Br and In to I, are correlated in these valence bases with no counterpoise correction, which overbinds their saddles and complexes (by up to 26 kJ/mol, or 39%, in a few tests in MP2).", "thermal_terms": "Ideal gases at 1 bar, of rigid rotors with unscaled harmonic vibrations, each in one conformer. The entropy of modes under about 100 cm⁻¹ is damped by Grimme's formula. All the methods share these terms.", "rates": "Transition-state theory from the free reactants over each saddle, with Eckart's tunnelling. That is in series with their meeting, as hard spheres 5 Å across, and with the products' parting, by detailed balance with such a meeting (or for a single product, with its falling apart at kT/h). They're forward rates, in the limit of high pressure, with any complex in a steady state. An error of 10 kJ/mol changes one eightfold at 300 °C. The shared entropies' error can be tenfold too, and isn't in the spread."}, "known_errors": ["Against measurements on small molecules, ωB97M-V missed three of our five marks. Its reaction enthalpies are off by 7 kJ/mol on average (8%) in 27 cases with no transition metal, which passed, and by 20 (24%) in 14 with one, which missed. Its 16 rates of abstraction are off threefold on average, which passed. Its 12 other rates are off twentyfold, and their changes between like cases by 106%, which missed. The worst are its only two of transition metals: Ti(NMe2)4 with NH3 is ten million times too slow, for no known reason, and Fe(CO)4 with H2, which changes spin, 20,000 times too fast. Its 20 activation energies are off by 7 kJ/mol (42%), which missed. In that order CCSD(T), which lacks that Ti case, is off by 6%, 16%, elevenfold, eightfold and 21%. Four more cases have no calculated rate. Nearly all the rates are of silanes and germanes, and none is of Mo, W, Ru, Rh or Ir, nor of an exchange between centres, a silylation, an addition to an oxo or a transfer of O.", "In 47 random cases with a rate, most of them small, a separate search from other random starts gave one over ten times higher in 1 (2%), by 300,000 times, and over ten times lower in 2.", "DFT refines only the potential's lowest saddle for a stage, unless that fails. "], "molecules": {"Ti(CH3)CpCl2": {"spin": "singlet", "reacting_bonds": ["Ti–Cl 2.22 Å, order 1.10"], "dipole_D": 3.94, "symmetry_number": 1}, "Al(CH3)3": {"spin": "singlet", "reacting_bonds": ["Al–C 1.96 Å, order 1.05"], "dipole_D": 0.01, "symmetry_number": 6}, "Ti(CH3)2CpCl": {"spin": "singlet", "reacting_bonds": ["Ti–C 2.07 Å, order 1.15"], "dipole_D": 2.97, "symmetry_number": 1}, "Al(CH3)2Cl": {"spin": "singlet", "reacting_bonds": ["Al–Cl 2.11 Å, order 1.14"], "charges_e": ["Al +0.58"], "dipole_D": 2.18, "symmetry_number": 2}}, "reaction_enthalpy_at_298_K_kJ_mol": {"ωB97M-V": 10.1, "PW6B95-D3(BJ)": 16.2, "PBE0-D3(BJ)": 16.0, "r²SCAN-D4": 17.4, "CCSD(T)": 15.3, "range": "7.3 kJ/mol, 49% of their mean size", "signs": "agree"}, "of_which_zero_point_kJ_mol": -1.3, "reaction_entropy_at_298_K_J_mol_K": 10.0, "ωB97M-V_reaction_free_energy_at_1_bar_kJ_mol": {"100 °C": 6.1, "200 °C": 4.6, "300 °C": 3.0, "400 °C": 1.4}, "paths": [{"whole_spin": "singlet", "tries": 208, "path": "The lowest found. A lower one may exist.", "stages": [{"saddle_between": "the reactants' complex and an intermediate with both the old and the new bonds, by descents in DFT", "imaginary_mode_cm-1": "83i", "enthalpy_over_the_free_reactants_at_298_K_kJ_mol": {"ωB97M-V": -26.5, "PW6B95-D3(BJ)": -33.9, "PBE0-D3(BJ)": -26.6, "r²SCAN-D4": -23.4, "range": "10.5 kJ/mol, 38% of their mean size", "signs": "agree"}, "of_which_zero_point_kJ_mol": 9.5, "entropy_at_298_K_J_mol_K": -206.7, "parting": ["Ti–Cl 2.35 Å, order 0.78", "Al–C 1.99 Å, order 0.93"], "forming": ["Ti–C 3.01 Å, order 0.17", "Al–Cl 2.38 Å, order 0.42"], "charge_on_the_first_reactants_atoms_e": 0.22, "structure_Å": "Ti 0.00 0.00 0.00; C -1.43 -1.21 0.90; H -1.23 -2.19 0.42; H -2.47 -0.91 0.69; H -1.26 -1.30 1.98; C -1.18 1.47 1.36; H -2.09 1.17 1.88; C -1.10 2.06 0.08; H -1.94 2.24 -0.60; C 0.26 2.31 -0.21; H 0.65 2.72 -1.14; C 1.03 1.89 0.90; H 2.12 1.90 0.97; C 0.14 1.36 1.87; H 0.43 0.90 2.82; Cl -1.19 -0.43 -1.98; Cl 1.64 -1.31 0.74; Al 0.55 0.50 -3.31; C 2.13 0.29 -2.11; H 2.32 0.79 -1.15; H 2.45 -0.76 -2.02; H 2.85 0.77 -2.81; C -0.08 2.34 -3.66; H -0.88 2.68 -2.97; H -0.49 2.41 -4.68; H 0.74 3.08 -3.60; C 0.60 -0.77 -4.80; H 1.40 -0.50 -5.52; H 0.81 -1.80 -4.47; H -0.34 -0.78 -5.37"}, {"saddle_between": "an intermediate with both the old and the new bonds and the products' complex, by descents in DFT", "imaginary_mode_cm-1": "61i", "enthalpy_over_the_free_reactants_at_298_K_kJ_mol": {"ωB97M-V": -5.2, "PW6B95-D3(BJ)": -6.1, "PBE0-D3(BJ)": -1.1, "r²SCAN-D4": 4.1, "range": "10.2 kJ/mol, of values near zero", "signs": "differ"}, "of_which_zero_point_kJ_mol": 5.7, "entropy_at_298_K_J_mol_K": -196.3, "parting": ["Ti–Cl 3.87 Å, order 0.03", "Al–C 2.41 Å, order 0.26"], "forming": ["Ti–C 2.13 Å, order 0.94", "Al–Cl 2.15 Å, order 1.00"], "other_bonds_between_the_two": ["Ti–H 2.26 Å, order 0.14"], "charge_on_the_first_reactants_atoms_e": -0.01, "structure_Å": "Ti 0.00 0.00 0.00; C -0.59 -1.35 -1.41; H 0.35 -1.60 -1.92; H -1.34 -1.00 -2.14; H -0.96 -2.26 -0.91; C -1.93 -0.49 1.21; H -2.26 -1.53 1.28; C -2.29 0.42 0.19; H -2.94 0.22 -0.66; C -1.61 1.64 0.43; H -1.65 2.52 -0.19; C -0.83 1.47 1.61; H -0.16 2.21 2.05; C -1.04 0.15 2.09; H -0.55 -0.30 2.96; Cl -1.82 1.69 -2.97; Cl 1.64 -1.16 0.96; Al 0.33 1.65 -3.14; C 1.10 0.06 -3.97; H 1.93 -0.38 -3.40; H 0.36 -0.74 -4.16; H 1.52 0.36 -4.95; C 1.12 1.60 -0.86; H 0.80 2.64 -1.03; H 2.00 1.36 -1.48; H 1.55 1.64 0.16; C 1.06 3.41 -3.53; H 2.15 3.45 -3.39; H 0.87 3.66 -4.59; H 0.61 4.21 -2.93"}], "lowest_complexes_found": [{"what": "the products' complex", "enthalpy_over_the_free_reactants_at_298_K_kJ_mol": {"ωB97M-V": -69.5, "PW6B95-D3(BJ)": -66.7, "PBE0-D3(BJ)": -62.0, "r²SCAN-D4": -54.2, "range": "15.3 kJ/mol, 24% of their mean size", "signs": "agree"}, "entropy_at_298_K_J_mol_K": -199.6, "parting": ["Ti–Cl 2.53 Å, order 0.57", "Al–C 4.37 Å, order 0.00"], "forming": ["Ti–C 2.09 Å, order 1.17", "Al–Cl 2.26 Å, order 0.64"], "other_bonds_between_the_two": ["Cl–Al 2.26 Å, order 0.64"], "charge_on_the_first_reactants_atoms_e": 0.11}, {"what": "an intermediate with both the old and the new bonds", "enthalpy_over_the_free_reactants_at_298_K_kJ_mol": {"ωB97M-V": -20.3, "PW6B95-D3(BJ)": -29.7, "PBE0-D3(BJ)": -22.5, "r²SCAN-D4": -17.2, "range": "12.5 kJ/mol, 56% of their mean size", "signs": "agree"}, "entropy_at_298_K_J_mol_K": -201.9, "parting": ["Ti–Cl 2.49 Å, order 0.63", "Al–C 2.05 Å, order 0.64"], "forming": ["Ti–C 2.44 Å, order 0.57", "Al–Cl 2.27 Å, order 0.56"], "charge_on_the_first_reactants_atoms_e": 0.09}, {"what": "the reactants' complex", "enthalpy_over_the_free_reactants_at_298_K_kJ_mol": {"ωB97M-V": -43.2, "PW6B95-D3(BJ)": -44.3, "PBE0-D3(BJ)": -43.2, "r²SCAN-D4": -39.7, "range": "4.6 kJ/mol, 11% of their mean size", "signs": "agree"}, "entropy_at_298_K_J_mol_K": -174.2, "parting": ["Ti–Cl 2.28 Å, order 0.87", "Al–C 1.97 Å, order 1.04"], "forming": ["Ti–C 4.23 Å, order 0.00", "Al–Cl 2.53 Å, order 0.32"], "charge_on_the_first_reactants_atoms_e": 0.25}]}], "rates": {"°C": [100, 200, 300, 400], "log10_rate_constant_cm3_per_molecule_and_s": {"ωB97M-V": [-15.9, -15.8, -15.8, -15.7], "PW6B95-D3(BJ)": [-15.8, -15.7, -15.7, -15.6], "PBE0-D3(BJ)": [-16.5, -16.3, -16.1, -16.0], "r²SCAN-D4": [-17.2, -16.9, -16.6, -16.4], "range": [1.4, 1.2, 0.9, 0.8]}, "ωB97M-V_log10_chance_per_collision": [-6.4, -6.4, -6.3, -6.3], "ωB97M-V_limited_at_300_°C_by": "a saddle", "ωB97M-V_tunnelling_factor_at_the_highest_saddle": [1.0, 1.0, 1.0, 1.0]}, "doubts": ["Some of these results are doubtful; see the notes after them."], "notes_on_the_results": {"doubts": ["Its highest saddle lies below the free reactants in electronic energy, where transition-state theory overstates the rate. No barrier was sought on the way into the complex before it."]}, "run_times": ["search over shapes, conformers and spins, with the learned potential OrbMol-v2, 4 runs (10 to 20 atoms): 26 to 120 s each on 4 vCPUs (AMD EPYC).", "ωB97X-D3(BJ) relaxations and vibrations, and single points in four functionals, in PySCF, 2 runs (17 to 20 atoms): 1,588 to 1,767 s each on 8 vCPUs (AMD EPYC, Intel Xeon).", "ωB97X-D3(BJ) relaxations and vibrations, and single points in four functionals, in PySCF, 2 runs (10 to 13 atoms): 141 to 320 s each on 4 vCPUs (AMD EPYC).", "search for a reaction's path, with the learned potential OrbMol-v2, 2 runs (30 atoms): 1,525 to 2,171 s each on 16 vCPUs (AMD EPYC).", "ωB97X-D3(BJ) saddle search and vibrations, and single points in four functionals, in PySCF, 2 runs (30 atoms): 8,978 to 10,856 s each on 16 vCPUs (AMD EPYC).", "ωB97X-D3(BJ) relaxation of a complex, its vibrations, and single points in four functionals, in PySCF, 3 runs (30 atoms): 5,075 to 5,617 s each on 16 vCPUs (AMD EPYC, Intel Xeon).", "CCSD(T) in a triple-zeta basis, and MP2 in that and a quadruple-zeta one, in PySCF, 2 runs (17 to 20 atoms): 3,892 to 9,547 s each on 32 vCPUs (AMD EPYC).", "CCSD(T) in a triple-zeta basis, and MP2 in that and a quadruple-zeta one, in PySCF, 2 runs (10 to 13 atoms): 167 to 398 s each on 8 vCPUs (AMD EPYC)."]}